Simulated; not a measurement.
{"series": "Core-level shifts of the host's atoms around an interstitial guest next to an interstitial N in wurtzite AlN", "what_changes": "the guest and the charge, and with them at times the shape or the kind of site", "about": "These values are gathered from the members' own records, and the series may have further members that aren't given here. A pair of members is compared in the methods that have both. The methods disagree on it if two put it in opposite orders, each by more than any stated margin, and it's otherwise too close to tell if one is within that margin. Signs are counted likewise. A percentage is null where the mean size is within the margin. Agreement between methods doesn't show that they're right.", "quantities": [{"quantity": "the N 1s shift of any N that is bonded to H, or else of the defect's own N, or else of the one whose bonds it changes most, or if our count of bonds finds none, of the one within 5.5 Å that has the largest initial-state shift, against its own site in the perfect crystal (or, if it's on none, the mean of the sites), in eV", "methods_and_checks": ["Each is a ΔSCF shift in VASP, with a whole core hole, on r²SCAN's structure in a cell of 160 sites, and is positive for a higher binding energy. A small v is a vacancy. This method missed its lab check: r²SCAN's shifts of hosts' atoms were a mean 56% off those measured for the same bonds at surfaces, at interfaces and in films, mostly too large at charged defects and too small at neutral ones, and its shifts of guests were 89% off. That of Si–H in silicon had the wrong sign, and no metal's line was checked."], "members": [{"member": "H_i–N_i(-2)", "note": "The N is part of the defect itself, on no site of N's own or sharing one, and has 1 N at 1.55 Å and 3 Al at 1.79 to 1.89 Å.", "r²SCAN": -1.51, "HSE06": -1.48, "PBEsol": -1.36}, {"member": "H_i–N_i(0)", "note": "The N is part of the defect itself, on no site of N's own or sharing one, and has 1 H at 1.03 Å, 1 N at 1.46 Å and 2 Al at 1.81 to 1.87 Å.", "r²SCAN": 1.69, "HSE06": 1.68, "PBEsol": 1.6}], "agreement": {"margin": 0.1, "all methods": {"on_each_member's_sign": {"agree": 2, "disagree": 0}, "on_each_pair's_order": {"agree": 1, "disagree": 0}}, "HSE06 against r²SCAN": {"on_each_member's_sign": {"agree": 2, "disagree": 0}, "on_each_pair's_order": {"agree": 1, "disagree": 0}, "mean_difference": 0.01, "mean_absolute_difference_as_percent_of_the_mean_size": 1.3, "mean_absolute_difference_in_changes_between_members_as_percent_of_their_mean_size": 1.3}, "PBEsol against r²SCAN": {"on_each_member's_sign": {"agree": 2, "disagree": 0}, "on_each_pair's_order": {"agree": 1, "disagree": 0}, "mean_difference": 0.03, "mean_absolute_difference_as_percent_of_the_mean_size": 7.5, "mean_absolute_difference_in_changes_between_members_as_percent_of_their_mean_size": 7.5}}}, {"quantity": "the Al 2p shift of the defect's own Al, or else of the one whose bonds it changes most, or if our count of bonds finds none, of the one within 5.5 Å that has the largest initial-state shift, against its own site in the perfect crystal (or, if it's on none, the mean of the sites), in eV", "methods_and_checks": ["Each is a ΔSCF shift in VASP, with a whole core hole, on r²SCAN's structure in a cell of 160 sites, and is positive for a higher binding energy. A small v is a vacancy. This method missed its lab check: r²SCAN's shifts of hosts' atoms were a mean 56% off those measured for the same bonds at surfaces, at interfaces and in films, mostly too large at charged defects and too small at neutral ones, and its shifts of guests were 89% off. That of Si–H in silicon had the wrong sign, and no metal's line was checked. In our tests on a few gas molecules, the frozen core of this PAW file for Al put two Al 2p shifts a mean 0.15 eV (12%) off all-electron ΔSCF's in PySCF."], "members": [{"member": "H_i–N_i(-2)", "note": "The Al is on or near a site of its own, 1.8 Å from the nearest part of the defect, and has 1 H at 1.76 Å and 4 N at 1.79 to 1.98 Å.", "r²SCAN": -1.73, "HSE06": -1.73, "PBEsol": -1.69}, {"member": "H_i–N_i(0)", "note": "The Al is on or near a site of its own, 1.9 Å from the nearest part of the defect, and has 5 N at 1.87 to 2.10 Å. Another Al's initial-state shift in r²SCAN is the other way, -0.23 eV against this one's +0.07.", "r²SCAN": 0.07, "HSE06": 0.07, "PBEsol": 0.04}], "agreement": {"margin": 0.1, "all methods": {"on_each_member's_sign": {"agree": 1, "disagree": 0, "too_close_to_tell": 1}, "on_each_pair's_order": {"agree": 1, "disagree": 0}}, "HSE06 against r²SCAN": {"on_each_member's_sign": {"agree": 1, "disagree": 0, "too_close_to_tell": 1}, "on_each_pair's_order": {"agree": 1, "disagree": 0}, "mean_difference": 0.0, "mean_absolute_difference_as_percent_of_the_mean_size": 0.0, "mean_absolute_difference_in_changes_between_members_as_percent_of_their_mean_size": 0.0}, "PBEsol against r²SCAN": {"on_each_member's_sign": {"agree": 1, "disagree": 0, "too_close_to_tell": 1}, "on_each_pair's_order": {"agree": 1, "disagree": 0}, "mean_difference": 0.005, "mean_absolute_difference_as_percent_of_the_mean_size": 3.9, "mean_absolute_difference_in_changes_between_members_as_percent_of_their_mean_size": 3.9}}}]}